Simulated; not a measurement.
{"formula": "SrPt3Ge", "space_group": "Cmcm", "property": "plasma frequency and Fermi velocity", "method": {"name": "r²SCAN", "program": "The DFT code and BoltzTraP2 26.3.1", "known_error": "In our tests on 28 metals, its plasma frequencies missed the measured ones by 13% in the median and were mostly too high, most of all in the magnets Fe and FeSn, at 1.7 and 2.6 times the measured."}, "notes": ["BoltzTraP2 interpolated the bands from 8775 irreducible k-points. The sums over the Fermi surface are at 300 K, without spin–orbit coupling. The plasma frequency is Drude's, unscreened. All electrons are taken to have one mean free path λ, which isn't calculated. Correlations that make electrons heavier are left out."], "caution": "The crystal's structure or ground state is in some doubt; see the notes after the results.", "structure": {"cell": {"a": 6.049, "b": 10.915, "c": 5.862}, "sites": [["Sr", "4c", 0, 0.2416, 0.25], ["Pt", "4c", 0, 0.68, 0.25], ["Pt", "8e", 0.274, 0, 0], ["Ge", "4c", 0, 0.897, 0.25]], "relaxed_in": "r²SCAN", "starting_structure": "a guess, made by putting other elements into another crystal's structure, and relaxing or resizing it with learned potentials"}, "values": {"plasma_frequency_eV": 2.76, "rms_fermi_velocity_1e5_m_per_s": 5.14, "resistivity_times_mean_free_path_1e-16_ohm_m2": 35.8, "lowest_plasma_frequency_eV": 2.45, "highest_plasma_frequency_eV": 3.02, "resistivity_times_mean_free_path_along_best_axis_1e-16_ohm_m2": 28.7, "resistivity_times_mean_free_path_along_worst_axis_1e-16_ohm_m2": 45.1}, "ground_state": {"method": "r²SCAN", "program": "dft", "energy_above_hull_meV_per_atom": 0, "magnetic_order": "none"}, "notes_on_the_results": {"notes": ["The plasma frequency is 3.02 eV along a, 2.78 along b and 2.45 along c, with a root mean square of 2.76. On their own k-mesh, these sums have 0.21 states per eV and atom at the Fermi level.", "The resistivity times λ is 28.7 × 10⁻¹⁶ Ω m² along a, 37.3 along b and 45.1 along c, with a harmonic mean of 35.8.", "The remaining notes are on the crystal's structure and ground state.", "Learned potentials relaxed some other structures of this formula and put them higher, and DFT didn't calculate them, so one may still be lower."]}, "run_times": {"this_property": ["r²SCAN single point with band energies, 20 runs (10 atoms, 240 k-points): from 12 s (bands at 84 k-points) to 34 s (bands at 1,205 k-points) on 16 vCPUs (AMD EPYC), summing to 8.7 min.", "BoltzTraP2, band interpolation and Boltzmann transport, 4 runs (10 atoms, 5 bands): from 4 s (84 irreducible k-points) to 11 s (1,205 irreducible k-points) on 4 vCPUs (AMD EPYC), summing to 26 s.", "BoltzTraP2, band interpolation and Boltzmann transport, 2 runs (10 atoms, 5 bands): 36 s (3,245 irreducible k-points) and 4.2 min (8,775 irreducible k-points) on 32 vCPUs (AMD EPYC).", "Together these used 4.9 vCPU-hours."]}}